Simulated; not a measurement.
{"film": "amorphous InGaZnO₄ of low density (4.75 g/cm³)", "defect": "an oxygen vacancy", "series": "Oxygen vacancies in amorphous InGaZnO₄ of low density (4.75 g/cm³), from site to site", "method": "Plane-wave PAW DFT in our DFT code, at the one k-point (¼, ¼, ¼) and at the film's own fixed lattice. r²SCAN found the structures, with the middle of a smooth cutoff at 330 eV in the searches and then at 540 eV. HSE06, DD-PBE0 and HISS are single points at those structures, at 510 eV. DD-PBE0 has 1/ε∞ = 0.337 of exact exchange, by the film's calculated ε∞, and HISS is a double range-separated hybrid. An even number of electrons was relaxed without spin, and then tested for a lower magnetic state in r²SCAN, but in the hybrids only at saddles with a narrow gap. \"HSE06, relaxed\" is no single point, but has each structure converged again in HSE06. At each charge DFT relaxed starting structures about the site, and for a full shell that stayed there a learned potential proposed more. The lowest form at the site was taken, which needn't be the lowest in the cell. Where hops were searched, it then settled, step by step, into any lower minimum that it reaches with its electrons kept, either over less than 0.2 eV or, if that minimum is no hop away, by a way no higher than its lowest hop. Values are for the settled form unless they say otherwise. A vacancy lies at that O site of the perfect film which is left over when all O are matched to those by the least movement, so it can move while trapped electrons stay on some of the same metals. An ionised one often settles at another site, and its main level then includes that move. Annealing, which wasn't done, would let an ionised one find lower sites and the glass close up further about it, and so raise its levels. A hop moves an O or H by over 1.5 Å to another site, or changes what an H is bonded to. It keeps any trapped electrons at every minimum and saddle on its way, and in r²SCAN has a barrier back of at least 0.15 eV. Its barrier is r²SCAN's highest saddle over the start, with no zero-point energy or correction for images. Where it has several, those within 0.1 eV of that one were tested too, and some lower ones, as where its prefactor is large. Its rate adds the waiting time over any of them that lengthens the wait by a quarter or more in some method. An untested one may still be the slowest. A rate is along that one way, and counts no time in any minimum but the start. A hop's end may fall further. A single hop may be undone, so these aren't the activation energies of diffusion. Climbing-image nudged elastic bands (NEBs) ran towards the likeliest neighbouring minima. A saddle was sought at each hump, and any that converged was relaxed down both sides, until saddles, or NEBs with no hump, joined the two ends, or a few rounds had run. The lowest hops found are given, with each sort of end in turn. Rates are from harmonic transition-state theory with quantum modes and no thermal expansion, times Skodje and Truhlar's tunnelling factor for a parabolic barrier. A prefactor is one saddle's rate divided by exp(−barrier/kT), so it includes the zero-point energy, which the barrier leaves out. Every method's rate has r²SCAN's prefactor, in which any other mode within 15 cm⁻¹ of zero counts as 15. The modes are the whole cell's, at the lower cutoff. Structures and charges are r²SCAN's. In, Ga and Zn count as bonded to O within 2.65, 2.35 and 2.5 Å, and to H within 2.45, 2.2 and 2.25. A bond to O is broken or made if it passes that by 0.15 Å on both sides. Coordinates are in Å from the O, the vacant site, the H or the middle of two H.", "film's_making": "The film is modelled by 8 cubic, periodic and stoichiometric cells of 168 atoms, with no surface and no hydrogen of their own. A learned potential cooled each from a melt, at 10 K/ps from 1,900 to 700 K, in a swollen box that it then released, which left it less dense, with wider voids. r²SCAN relaxed the cells to zero pressure, though a cube keeps a shear stress of about 1 GPa, and aged them: it put a vacancy (neutral, and +2) or a proton at each O, or a hydride beside each metal atom, relaxed, undid that and relaxed again, and kept any form that was over 0.04 eV lower with no O–O or metal–metal bond. A wider search can still find lower ones. A sputtered or ALD film isn't made so, and its structure may differ.", "known_errors": "At 34 sites r²SCAN's search was repeated with twice the effort and another seed. Of their 50 lowest barriers, 37 stayed within 0.05 eV. The rest moved by a median of 24%, and three several-fold, mostly as the defect began in another form. At the full cutoff and with opposite finite differences, 12 hops' r²SCAN prefactors moved by 0.08 of a decade (root mean square; 20%), but the harmonic approximation itself wasn't tested. Converged again in cells eight times as large, in r²SCAN at the lower cutoff, 61 barriers moved by 0.10 eV (root mean square; 12% of their mean), and most where the defect rearranges the film widely. Nine more had saddles whose filled level lay over r²SCAN's conduction edge or within 0.3 eV of it, and at least four of those ionised. Even with their electrons kept at the defect, the nine fell by 25% on average (17% in HSE06 at those structures), and two by over 75%. At the same structures, 31 r²SCAN barriers differed in VASP by 0.05 eV (root mean square; 6%). Against the RPA at the same structures, 36 barriers of defects with H were on average 12% lower in r²SCAN, and 7 to 8% in HSE06 and DD-PBE0, while HISS's scattered by 12%. For 24 of bare vacancies, the root mean square difference was 5% in HSE06 and DD-PBE0, 10% in r²SCAN and 14% in HISS. ", "lab_check": "We found no measured barrier or rate that is known to be this defect's, so these values are unchecked. Models of films' anneals and transistors' drift that were built on like calculations have missed their tests against measurements.", "cell": {"atoms": "In24 Ga24 Zn24 O96", "side_Å": 13.65, "film's_density_g/cm³": 4.75}, "site": "cell 3, site 119 (InZn3), an O that was chosen at random, apart from its cell's others", "charges": [{"charge": "+2", "start": {"vacant_O_site_in_the_perfect_film": {"its_metals_(and_how_many_O_each_has)": "Zn at 1.95 Å (4 O), Zn at 2.00 Å (4 O), Zn at 2.05 Å (4 O), In at 2.06 Å (6 O)", "Bader_charge_e": -1.29, "electron's_potential_energy_over_the_mean_at_O_eV": 0.25}}, "search": "10 relaxations at neighbouring places, 22 NEBs and 21 saddles, after pooling with another search in this cell", "hops": [{"hop": "the vacancy moves", "saddles_on_the_way": 5, "film's_change": {"furthest_move": "O by 1.98 Å", "move_over_0.5_Å": "8 O, 2 Zn and 1 In", "bonds_broken": "2 In–O, 1 Ga–O and 3 Zn–O", "bonds_made": "2 In–O, 1 Ga–O and 3 Zn–O"}, "saddle": {"its_unstable_mode_moves_most": "O", "moving_O's_metals": "Ga at 1.79 Å (4 O), In at 1.96 Å (5 O)", "atoms_within_3.5_Å_of_the_moving_O_xyz": "O 0.00 0.00 0.00; Ga 0.07 1.78 0.15; In -0.69 -1.65 -0.81; O 1.63 1.87 -0.97; Ga 2.52 0.18 -1.08; O 0.11 -2.72 0.79; O 2.70 -1.09 0.30; O -1.64 2.42 -0.32; O 0.29 2.66 1.75; Ga 1.97 -2.76 0.51", "imaginary_wavenumber_cm⁻¹": 127}, "end": {"metals_about_the_emptied_site": "InGa2"}, "end_over_the_start_eV": {"r²SCAN": -0.18, "HSE06": -0.24, "DD-PBE0": -0.26, "HISS": -0.27, "HSE06, relaxed": -0.25}, "barrier_eV": {"r²SCAN": 0.34, "HSE06": 0.25, "DD-PBE0": 0.21, "HISS": 0.19, "HSE06, relaxed": 0.25}, "barrier's_range_across_methods": {"eV": 0.15, "percent_of_their_mean": 59}, "zero-point_change_eV": 0.02, "other_saddles_that_slow_it": [{"over_r²SCAN's_highest_eV": {"r²SCAN": -0.19, "HSE06": -0.12, "DD-PBE0": -0.12, "HISS": -0.1}, "imaginary_wavenumber_cm⁻¹": 52, "zero-point_change_eV": 0.02, "prefactor_THz": {"100 °C": 0.21, "250 °C": 0.21, "400 °C": 0.22}}], "rates": {"100 °C": {"prefactor_THz": 0.49, "log10_of_the_rate_per_second": {"r²SCAN": 7.1, "HSE06": 8.2, "DD-PBE0": 8.8, "HISS": 9.1, "HSE06, relaxed": 8.2}, "range_in_decades": 1.9}, "250 °C": {"prefactor_THz": 0.53, "log10_of_the_rate_per_second": {"r²SCAN": 8.5, "HSE06": 9.2, "DD-PBE0": 9.6, "HISS": 9.8, "HSE06, relaxed": 9.2}, "range_in_decades": 1.3}, "400 °C": {"prefactor_THz": 0.55, "log10_of_the_rate_per_second": {"r²SCAN": 9.2, "HSE06": 9.7, "DD-PBE0": 10.0, "HISS": 10.1, "HSE06, relaxed": 9.7}, "range_in_decades": 1.0}}, "notes": ["Its rates count the other saddle given too, while the barrier and the prefactor beside them are those of r²SCAN's highest alone. A height over it is from single points at both saddles, as the search left them, with spin tested only at a narrow gap. Relaxed HSE06 takes HSE06's."]}, {"hop": "the vacancy moves", "saddles_on_the_way": 4, "at_the_highest": "a rearrangement on the way", "film's_change": {"furthest_move": "O by 2.98 Å", "move_over_0.5_Å": "10 O, 1 Zn and 1 In", "bonds_broken": "6 In–O, 1 Ga–O and 4 Zn–O", "bonds_made": "2 In–O and 5 Zn–O"}, "saddle": {"its_unstable_mode_moves_most": "Zn", "moving_O's_metals": "Zn at 1.88 Å (4 O), Zn at 1.96 Å (4 O), In at 2.11 Å (5 O)", "atoms_within_3.5_Å_of_the_moving_O_xyz": "O 0.00 0.00 0.00; Zn -1.81 -0.16 -0.51; Zn 0.59 -0.97 1.60; In 1.52 -0.54 -1.35; O 2.42 -0.91 0.64; Zn -1.22 2.25 1.16; O -2.52 1.11 0.86; O 1.44 -2.66 -1.07; O -2.35 -0.30 -2.30; O -2.94 -1.48 0.58; O 0.04 -0.55 3.42; O 2.88 0.97 -1.70", "imaginary_wavenumber_cm⁻¹": 49}, "end": {"metals_about_the_emptied_site": "In2Zn2"}, "end_over_the_start_eV": {"r²SCAN": 0.42, "HSE06": 0.23, "DD-PBE0": 0.05, "HISS": -0.07, "HSE06, relaxed": 0.23}, "barrier_eV": {"r²SCAN": 0.82, "HSE06": 0.7, "DD-PBE0": 0.57, "HISS": 0.43, "HSE06, relaxed": 0.7}, "barrier's_range_across_methods": {"eV": 0.39, "percent_of_their_mean": 60}, "zero-point_change_eV": 0.09, "rates": {"100 °C": {"prefactor_THz": 0.27, "log10_of_the_rate_per_second": {"r²SCAN": 0.4, "HSE06": 2.0, "DD-PBE0": 3.7, "HISS": 5.6, "HSE06, relaxed": 1.9}, "range_in_decades": 5.2}, "250 °C": {"prefactor_THz": 0.43, "log10_of_the_rate_per_second": {"r²SCAN": 3.8, "HSE06": 4.9, "DD-PBE0": 6.1, "HISS": 7.5, "HSE06, relaxed": 4.9}, "range_in_decades": 3.7}, "400 °C": {"prefactor_THz": 0.54, "log10_of_the_rate_per_second": {"r²SCAN": 5.6, "HSE06": 6.5, "DD-PBE0": 7.4, "HISS": 8.5, "HSE06, relaxed": 6.5}, "range_in_decades": 2.9}}}, {"hop": "the vacancy moves", "saddles_on_the_way": 3, "at_the_highest": "a rearrangement on the way", "film's_change": {"furthest_move": "O by 2.65 Å", "move_over_0.5_Å": "5 O, 3 Zn and 3 In", "bonds_broken": "4 In–O, 1 Ga–O and 5 Zn–O", "bonds_made": "2 In–O and 5 Zn–O"}, "saddle": {"its_unstable_mode_moves_most": "O", "moving_O's_metals": "Zn at 1.98 Å (4 O), Zn at 2.00 Å (4 O), In at 2.03 Å (5 O)", "atoms_within_3.5_Å_of_the_moving_O_xyz": "O 0.00 0.00 0.00; Zn -1.33 1.31 0.66; Zn 1.89 0.67 -0.04; In 0.29 -1.65 -1.15; Zn -0.13 1.63 -2.10; O -0.32 1.55 2.28; O -1.70 -2.26 -0.08; Zn -1.18 -1.98 1.68; O 1.69 1.52 -1.74; O 2.44 -1.30 -0.93; Zn 1.22 0.56 2.85; O -1.40 2.64 -1.11; O 2.73 0.67 1.61; O -3.17 0.91 0.17; O 0.82 -1.13 -3.13", "imaginary_wavenumber_cm⁻¹": 104}, "end": {"metals_about_the_emptied_site": "In2Zn2"}, "end_over_the_start_eV": {"r²SCAN": 0.61, "HSE06": 0.43, "DD-PBE0": 0.33, "HISS": 0.25, "HSE06, relaxed": 0.41}, "barrier_eV": {"r²SCAN": 0.88, "HSE06": 0.72, "DD-PBE0": 0.64, "HISS": 0.59, "HSE06, relaxed": 0.72}, "barrier's_range_across_methods": {"eV": 0.29, "percent_of_their_mean": 40}, "zero-point_change_eV": 0.07, "other_saddles_that_slow_it": [{"over_r²SCAN's_highest_eV": {"r²SCAN": -0.02, "HSE06": -0.02, "DD-PBE0": -0.03, "HISS": -0.03}, "imaginary_wavenumber_cm⁻¹": 59, "zero-point_change_eV": 0.08, "prefactor_THz": {"100 °C": 0.09, "250 °C": 0.14, "400 °C": 0.16}}], "rates": {"100 °C": {"prefactor_THz": 0.23, "log10_of_the_rate_per_second": {"r²SCAN": -0.8, "HSE06": 1.2, "DD-PBE0": 2.4, "HISS": 3.1, "HSE06, relaxed": 1.2}, "range_in_decades": 3.9}, "250 °C": {"prefactor_THz": 0.34, "log10_of_the_rate_per_second": {"r²SCAN": 2.7, "HSE06": 4.1, "DD-PBE0": 5.0, "HISS": 5.5, "HSE06, relaxed": 4.1}, "range_in_decades": 2.8}, "400 °C": {"prefactor_THz": 0.4, "log10_of_the_rate_per_second": {"r²SCAN": 4.6, "HSE06": 5.7, "DD-PBE0": 6.4, "HISS": 6.8, "HSE06, relaxed": 5.7}, "range_in_decades": 2.2}}, "notes": ["Its rates count the other saddle given too, while the barrier and the prefactor beside them are those of r²SCAN's highest alone. A height over it is from single points at both saddles, as the search left them, with spin tested only at a narrow gap. Relaxed HSE06 takes HSE06's."]}, {"hop": "the vacancy moves", "saddles_on_the_way": 2, "film's_change": {"furthest_move": "O by 2.70 Å", "move_over_0.5_Å": "11 O, 3 Zn and 1 In", "bonds_broken": "6 In–O, 1 Ga–O and 5 Zn–O", "bonds_made": "3 In–O and 5 Zn–O"}, "saddle": {"its_unstable_mode_moves_most": "O", "moving_O's_metals": "Zn at 1.89 Å (3 O), Zn at 1.92 Å (4 O), In at 2.35 Å (6 O)", "atoms_within_3.5_Å_of_the_moving_O_xyz": "O 0.00 0.00 0.00; Zn -0.33 0.44 1.81; Zn 1.08 0.70 -1.42; In 1.37 -1.91 0.13; In -2.33 1.26 -0.43; O -2.22 0.46 1.44; O 1.77 -1.27 -1.90; O -0.81 -2.77 1.10; O 2.79 1.17 -0.73; O 0.25 0.59 -3.10; O 0.90 0.80 3.12; Zn 0.31 -1.38 -3.18; O 1.75 -2.01 2.26", "imaginary_wavenumber_cm⁻¹": 140}, "end": {"metals_about_the_emptied_site": "In2Zn2"}, "end_over_the_start_eV": {"r²SCAN": 1.07, "HSE06": 0.98, "DD-PBE0": 0.89, "HISS": 0.82, "HSE06, relaxed": 0.96}, "barrier_eV": {"r²SCAN": 1.72, "HSE06": 1.76, "DD-PBE0": 1.77, "HISS": 1.76, "HSE06, relaxed": 1.75}, "barrier's_range_across_methods": {"eV": 0.05, "percent_of_their_mean": 3}, "zero-point_change_eV": 0.02, "rates": {"100 °C": {"prefactor_THz": 8.6, "log10_of_the_rate_per_second": {"r²SCAN": -10.3, "HSE06": -10.8, "DD-PBE0": -10.9, "HISS": -10.8, "HSE06, relaxed": -10.7}, "range_in_decades": 0.6}, "250 °C": {"prefactor_THz": 10.0, "log10_of_the_rate_per_second": {"r²SCAN": -3.5, "HSE06": -3.9, "DD-PBE0": -4.0, "HISS": -3.9, "HSE06, relaxed": -3.9}, "range_in_decades": 0.5}, "400 °C": {"prefactor_THz": 11.0, "log10_of_the_rate_per_second": {"r²SCAN": 0.2, "HSE06": -0.1, "DD-PBE0": -0.2, "HISS": -0.1, "HSE06, relaxed": -0.1}, "range_in_decades": 0.4}}}]}, {"charge": "0", "start": {"vacant_O_site_in_the_perfect_film": {"its_metals_(and_how_many_O_each_has)": "Zn at 1.95 Å (4 O), Zn at 2.00 Å (4 O), Zn at 2.05 Å (4 O), In at 2.06 Å (6 O)", "Bader_charge_e": -1.29, "electron's_potential_energy_over_the_mean_at_O_eV": 0.25}, "trapped_electrons": {"of_the_highest_filled_level": "In with 4 O has 23% (and gains 0.75 e), Zn with 3 O has 17% (and gains 0.38 e)", "closest_of_those_metals": "In–Zn at 2.68 Å, against 3.46 in the perfect film"}}, "search": "11 relaxations at neighbouring places, 15 NEBs and 13 saddles", "ionising": "It can give electrons to the conduction band. In r²SCAN the lowest such way found has its top 0.38 eV over the start. That is only an upper bound, and has no rate, since the band lies well over its true edge at this k-point.", "hops": "None with a converged saddle and its electrons trapped all the way was found within about 3.5 eV, which doesn't show that there is none."}], "note_on_the_runs": "A run of rough relaxations has up to four, with the time of all and the steps of the longest.", "run_times": ["rough r²SCAN relaxations of a search, in our DFT code, 6 runs (167 atoms): 254 to 474 s each on 8 vCPUs (AMD EPYC).", "rough r²SCAN bands, with their saddles and descents, in our DFT code, 37 runs (167 atoms): 110 to 1,622 s each on 8 vCPUs (AMD EPYC, Intel Xeon).", "a rough r²SCAN saddle and its descents, in our DFT code, 4 runs (167 atoms): 394 to 474 s each on 4 vCPUs (AMD EPYC 9755, Intel Xeon).", "r²SCAN saddle search and single point, in our DFT code, 5 runs (167 atoms): 352 to 506 s each on 8 vCPUs (AMD EPYC, AMD EPYC 9755).", "single points in HSE06, DD-PBE0, HISS, with the search for lower states, in our DFT code, 3 runs (167 atoms): 40 to 57 s each on one H100.", "HSE06 saddle search and single point, in our DFT code (167 atoms): 31 s on one H100.", "r²SCAN relaxation and single point, in our DFT code, 4 runs (167 atoms): 263 to 396 s each on 8 vCPUs (AMD EPYC, AMD EPYC 9755).", "HSE06 relaxation and single point, in our DFT code (167 atoms): 24 s on one H100.", "the whole cell's rough r²SCAN force constants, by finite differences, in our DFT code, 4 runs (167 atoms): 183 to 225 s each on one H200.", "the whole cell's rough r²SCAN force constants, by finite differences, in our DFT code, 7 runs (167 atoms): 183 to 217 s each on one H100.", "single points in HSE06, DD-PBE0, HISS, with the search for lower states, in our DFT code, 5 runs (167 atoms): 38 to 83 s each on one H200.", "HSE06 saddle search and single point, in our DFT code, 3 runs (167 atoms): 34 to 51 s each on one H200.", "HSE06 relaxation and single point, in our DFT code, 3 runs (167 atoms): 20 to 29 s each on one H200.", "single points in r²SCAN, HSE06, DD-PBE0, HISS, with the search for lower states, in our DFT code, 8 runs (167 atoms): 41 to 62 s each on one H100."]}